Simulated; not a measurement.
{"material": "R-3m SrZrN₂(10-14) on Fm-3m GeTe(110)", "family": "junctions of semiconductors and insulators", "design": {"substrate": "GeTe Fm-3m", "film": "SrZrN2", "fit": 1}, "method": "One abrupt interface between two stoichiometric slabs in vacuum, at 0 K, with the film strained to the substrate. Indices are on the axes of each space group's standard setting. Each crystal was relaxed beforehand in r²SCAN+rVV10 in VASP. The learned potential PET-MAD ranked its faces and endings, and with D3 chose the arrangement, and but for magnetic metals and some other magnets set the film's thinning and inner displacements and each slab's far face, which DFT holds as they are. r²SCAN+rVV10 in our DFT code (PAW, 480 eV, dipole correction) relaxed up to 6 Å on each side of the interface, and the same atoms of each slab alone, for up to three pairs of endings. The values are those of the pair with the highest work of separation less the cost of its two cuts, which is the potential's less what the bare slabs gain in DFT. Band edges are those of the unstrained bulk crystals in HSE06, plus any spin–orbit shift from r²SCAN in VASP, lined up by the atoms' potentials in each slab's middle, and followed to the interface along any field there.", "check_against_measurements": {"summary": "The valence offsets were compared with published measurements on 103 pairs, whatever face was measured, and the conduction offsets on 40, many of them derived from measured gaps. They were 0.91 and 0.93 eV off (root mean square). Half of the valence offsets were within 0.38 eV, but 19 missed by over 1 eV, and the worst by 3.9 eV. Sorted afterwards, those with a face that is said to be made neutral by a partly filled plane, or with a warning of a field, did no better than predicting no change, and those with a gap of over 6 eV were about 1.2 eV off. The work and the dipole are unchecked. About a fifth of the library was added after this comparison: most of its magnets, ordered alloys and semimetals, every crystal of over 24 atoms, and those with Pr, Nd or a noble gas.", "properties": {"valence offset": {"bar": "missed, with a mean error in a change of 0.92 eV, against a bar of 0.35 and 1.76 for predicting no change", "least_change_taken_as_resolved": "0.95 eV"}, "conduction offset": {"bar": "missed, with a mean error in a change of 0.70 eV, against a bar of 0.35 and 1.42 for predicting no change", "least_change_taken_as_resolved": "0.95 eV"}}}, "known_limit": "Our DFT code often warns that a k-mesh, which is shifted off Γ, lacks the crystal's symmetry. For 107 bulk crystals with that warning, the HSE06 gaps were within 0.1 eV of VASP's. Its effect on the slabs is untested.", "warnings": ["Spin–orbit coupling may close or invert GeTe's gap, which these edges don't allow for, so they may be out by a few tenths of an eV.", "Nothing tests how far the two crystals would react in time, or whether this interface could be grown. Other faces, endings or oxygen contents can give very different values."], "caution": "Some of these results are doubtful; see the notes after them.", "substrate": {"formula": "GeTe", "space_group": "Fm-3m", "lattice_lengths_A": [5.945, 5.945, 5.945], "face": "(110)", "cells_in_the_ending": 1, "outer_planes_before_relaxing": "GeTe, GeTe at 2.1 Å", "on_the_relaxed_bare_face": "each element's outermost atom lies at a depth of 0.0 Å for Te and 0.3 Å for Ge", "hse06_gap_eV": 0.28, "r2scan_rvv10_gap_without_spin_orbit_coupling_eV": 0.12, "spin_orbit_coupling_included": true, "bare_ionisation_energy_eV": 4.54, "bare_electron_affinity_eV": 4.26}, "film": {"formula": "SrZrN2", "space_group": "R-3m", "lattice_lengths_A": [3.37, 3.37, 17.731], "face": "(10-14)", "cells_in_the_ending": 1, "outer_planes_before_relaxing": "SrZrN, N at 0.3 Å, SrZrN at 2.5 Å, N at 2.8 Å", "on_the_relaxed_bare_face": "each element's outermost atom lies at a depth of 0.0 Å for Sr, 0.2 Å for N and 0.4 Å for Zr", "note": "The lattice lengths are the unstrained crystal's, and the bare levels the strained film's.", "hse06_gap_eV": 1.15, "r2scan_rvv10_gap_without_spin_orbit_coupling_eV": 0.6, "spin_orbit_coupling_included": true, "bare_ionisation_energy_eV": 3.74, "bare_electron_affinity_eV": 2.59}, "fit": "3 cells of SrZrN₂(10-14) on 3 of GeTe(110), with [20-2-1] along [1-1-2], in 75.0 Å² and 186 atoms; the film is strained by +2.9% and +1.8% in the plane and −0.9% along its normal", "values": {"valence_offset_eV": -1.26, "conduction_offset_eV": -0.4, "work_of_separation_J_per_m2": 0.93, "shortest_distance_across_A": 1.81, "interface_dipole_eV": -2.07, "alignment": "a broken gap (type III), with the lower conduction edge in SrZrN₂ and the higher valence edge in GeTe"}, "standard_errors": {"valence_offset_eV": 0.2, "conduction_offset_eV": 0.2, "interface_dipole_eV": 0.2}, "definitions": {"valence_offset_eV": "The film's valence edge less the substrate's.", "conduction_offset_eV": "The film's conduction edge less the substrate's.", "work_of_separation_J_per_m2": "The energy to part the interface into two relaxed slabs, with the film still strained.", "shortest_distance_across_A": "The shortest distance between an atom of the substrate and one of the film.", "interface_dipole_eV": "How far joining raises the film's levels against the substrate's, from where a common vacuum level puts them.", "standard_errors": "Rough allowances for tied endings, a field in a slab, charge in r²SCAN's bands or a semimetal's gap on the k-mesh. They aren't statistical, and leave out the method's own error."}, "search": ["the learned potential PET-MAD, with D3's dispersion, relaxed 32 placings, and has a work of separation of 1.00 J/m² for this one", "GeTe ends, before relaxing and in one cell of its face, in GeTe, GeTe at 2.1 Å", "SrZrN₂ ends, before relaxing and in one cell of its face, in SrZrN, N at 0.3 Å, SrZrN at 2.5 Å, N at 2.8 Å"], "other_endings": [], "bonding": "shortest distance across 1.81 Å (N–Ge, the film's atom first); contacts within 1.17 times their covalent radii and 0.7 Å of both atoms' shortest: N–Ge 1.3 per nm² at 1.81 Å, Sr–Te 5.3 per nm² at 3.18–3.79 Å, Sr–Ge 2.7 per nm² at 3.32–3.56 Å, Zr–Te 1.3 per nm² at 3.39 Å", "structure": {"cell_A": [[4.204, 5.945, 0.0], [-8.407, 5.945, 0.0], [0.0, 0.0, 60.48]], "symbols": "Ge Te Ge Te Ge Te Ge Te Ge Te Ge Te Ge Te Ge Te Ge Te Ge Te Ge Te Ge Te Ge Te Ge Te Ge Te Ge Te Ge Te Ge Te Ge Te Ge Te Ge Te Ge Te Ge Te Ge Te Ge Te Ge Te Ge Te Ge Te Ge Te Ge Te Ge Te Ge Te Ge Te N Sr Zr N N Sr Zr N N Sr Zr N N Sr Zr N N Sr Zr N N Sr Zr N N Sr Zr N N Sr Zr N N Sr Zr N N Sr Zr N N Sr Zr N N Sr Zr N N Sr Zr N N Sr Zr N N Sr Zr N N Sr Zr N N Sr Zr N N Sr Zr N N Sr Zr N N Sr Zr N N Sr Zr N N Sr Zr N N Sr Zr N N Sr Zr N N Sr Zr N N Sr Zr N N Sr Zr N N Sr Zr N N Sr Zr N N Sr Zr N", "substrate_atoms": 66, "positions_from_the_learned_potential_A": [[-4.2, 6.12, 7.52], [-4.2, 8.83, 7.22], [-2.1, 8.98, 9.11], [-2.1, 5.88, 9.35], [-4.2, 6.14, 11.64], [-4.2, 8.86, 11.55], [-2.1, 8.92, 13.59], [-2.1, 5.94, 13.59], [-4.2, 5.94, 15.69], [-4.2, 8.92, 15.69], [-2.1, 8.92, 17.79], [-2.1, 5.94, 17.79], [-4.2, 5.94, 19.89], [-4.2, 8.92, 19.89], [-2.1, 8.92, 22.0], [-2.1, 5.94, 22.0], [-4.16, 6.12, 23.96], [-4.22, 8.88, 24.03], [-2.03, 9.03, 26.23], [-2.02, 5.9, 26.29], [-4.76, 6.39, 29.32], [-4.17, 8.93, 28.15], [0.0, 0.17, 7.52], [0.0, 2.89, 7.22], [2.11, 3.04, 9.11], [-6.3, 5.88, 9.35], [0.0, 0.19, 11.64], [-0.0, 2.92, 11.55], [-6.31, 8.92, 13.59], [-6.31, 5.94, 13.59], [0.0, 0.0, 15.69], [0.0, 2.97, 15.69], [2.1, 2.97, 17.79], [-6.31, 5.94, 17.79], [0.0, 0.0, 19.89], [0.0, 2.97, 19.89], [2.1, 2.97, 22.0], [-6.31, 5.94, 22.0], [0.07, 0.16, 24.1], [-0.02, 2.93, 24.05], [2.11, 3.09, 26.28], [-6.3, 5.89, 26.11], [-7.44, 6.21, 28.52], [0.05, 2.86, 28.29], [0.0, 6.12, 7.52], [0.0, 8.83, 7.22], [-2.1, 3.04, 9.11], [2.1, 5.88, 9.35], [0.0, 6.14, 11.64], [-0.0, 8.86, 11.55], [-2.1, 2.97, 13.59], [2.1, 5.94, 13.59], [0.0, 5.94, 15.69], [-0.0, 8.92, 15.69], [-2.1, 2.97, 17.79], [2.1, 5.94, 17.79], [0.0, 5.94, 19.89], [-0.0, 8.92, 19.89], [-2.1, 2.97, 22.0], [2.1, 5.94, 22.0], [0.03, 6.06, 24.19], [-0.0, 8.85, 24.04], [-1.96, 3.07, 26.33], [2.07, 5.91, 26.24], [0.02, 6.28, 28.02], [-4.23, 3.04, 28.22], [1.91, 6.68, 53.07], [-0.78, 5.85, 53.26], [-2.89, 2.91, 52.87], [-0.52, 3.23, 52.87], [-2.8, 3.02, 50.81], [1.59, 6.26, 50.66], [-0.44, 3.37, 50.7], [-0.99, 5.57, 50.55], [-0.41, 3.39, 48.42], [-3.02, 2.69, 48.27], [-0.94, 5.67, 48.26], [1.37, 5.93, 48.11], [-0.86, 5.73, 46.0], [-0.67, 3.05, 45.85], [1.41, 6.03, 45.85], [-3.28, 2.33, 45.7], [1.49, 6.08, 43.59], [-1.12, 5.38, 43.43], [-3.24, 2.43, 43.43], [-0.92, 2.68, 43.28], [-3.16, 2.48, 41.17], [1.24, 5.74, 41.02], [-0.88, 2.78, 41.01], [-1.37, 5.02, 40.86], [-0.8, 2.83, 38.75], [0.79, 8.08, 38.6], [-1.33, 5.12, 38.6], [0.98, 5.38, 38.45], [-1.25, 5.17, 36.34], [-1.06, 2.49, 36.18], [1.02, 5.48, 36.18], [0.53, 7.72, 36.03], [1.1, 5.55, 33.93], [-1.49, 4.9, 33.75], [0.53, 7.73, 33.77], [-1.31, 2.14, 33.67], [0.65, 7.9, 31.6], [-1.9, 7.35, 30.82], [-3.92, 4.04, 31.49], [-1.84, 4.42, 31.38], [-3.7, 10.65, 53.07], [2.02, 3.87, 53.26], [-0.09, 0.93, 52.87], [-6.13, 7.19, 52.87], [-0.0, 1.03, 50.81], [-4.02, 10.22, 50.66], [-6.04, 7.33, 50.7], [1.81, 3.59, 50.55], [-6.02, 7.35, 48.42], [-0.22, 0.71, 48.27], [1.86, 3.69, 48.26], [-4.23, 9.89, 48.11], [1.94, 3.74, 46.0], [-6.27, 7.01, 45.85], [-4.19, 10.0, 45.85], [-0.48, 0.34, 45.7], [-4.11, 10.05, 43.59], [1.69, 3.4, 43.43], [-0.44, 0.44, 43.43], [-6.53, 6.65, 43.28], [-0.35, 0.5, 41.17], [-4.37, 9.71, 41.02], [-6.49, 6.75, 41.01], [1.43, 3.04, 40.86], [-6.41, 6.8, 38.75], [3.59, 6.1, 38.6], [1.47, 3.14, 38.6], [-4.62, 9.34, 38.45], [1.55, 3.19, 36.34], [-6.66, 6.46, 36.18], [-4.58, 9.44, 36.18], [3.34, 5.74, 36.03], [-4.54, 9.53, 33.91], [1.32, 2.91, 33.82], [3.33, 5.78, 33.8], [-6.89, 6.12, 33.66], [3.45, 5.97, 31.61], [0.82, 5.18, 30.98], [-1.2, 2.23, 31.58], [0.98, 2.44, 31.47], [-0.89, 8.66, 53.07], [-3.58, 7.83, 53.26], [-5.7, 4.89, 52.87], [-3.33, 5.21, 52.87], [-5.61, 5.0, 50.81], [-1.22, 8.24, 50.66], [-3.24, 5.35, 50.7], [-3.79, 7.55, 50.55], [-3.21, 5.37, 48.42], [-5.82, 4.67, 48.27], [-3.74, 7.66, 48.26], [-1.43, 7.91, 48.11], [-3.66, 7.71, 46.0], [-3.47, 5.03, 45.85], [-1.39, 8.01, 45.85], [-6.08, 4.31, 45.7], [-1.31, 8.06, 43.59], [-3.92, 7.37, 43.43], [-6.04, 4.41, 43.43], [-3.73, 4.66, 43.28], [-5.96, 4.46, 41.17], [-1.56, 7.72, 41.02], [-3.69, 4.77, 41.01], [-4.18, 7.0, 40.86], [-3.61, 4.82, 38.75], [-2.01, 10.06, 38.6], [-4.13, 7.1, 38.6], [-1.82, 7.36, 38.45], [-4.05, 7.16, 36.34], [-3.86, 4.48, 36.18], [-1.78, 7.46, 36.18], [-2.27, 9.7, 36.03], [-1.69, 7.52, 33.92], [-4.24, 6.87, 33.67], [-2.2, 9.78, 33.7], [-4.1, 4.13, 33.61], [-2.17, 9.9, 31.6], [-4.73, 9.34, 31.2], [-6.97, 6.27, 31.56], [-4.61, 6.64, 31.18]], "relaxed_positions_A": [[-4.2, 6.12, 7.52], [-4.2, 8.83, 7.22], [-2.1, 8.98, 9.11], [-2.1, 5.88, 9.35], [-4.2, 6.14, 11.64], [-4.2, 8.86, 11.55], [-2.1, 8.92, 13.59], [-2.1, 5.94, 13.59], [-4.2, 5.94, 15.69], [-4.2, 8.92, 15.69], [-2.1, 8.92, 17.79], [-2.1, 5.94, 17.79], [-4.2, 5.94, 19.89], [-4.2, 8.92, 19.89], [-2.1, 8.92, 22.0], [-2.1, 5.94, 22.0], [-4.21, 6.16, 23.94], [-4.23, 8.89, 24.04], [-1.99, 9.08, 26.23], [-1.93, 5.98, 26.28], [-5.14, 6.23, 29.38], [-4.13, 8.64, 28.17], [0.0, 0.17, 7.52], [0.0, 2.89, 7.22], [2.11, 3.04, 9.11], [-6.3, 5.88, 9.35], [0.0, 0.19, 11.64], [-0.0, 2.92, 11.55], [-6.31, 8.92, 13.59], [-6.31, 5.94, 13.59], [0.0, 0.0, 15.69], [0.0, 2.97, 15.69], [2.1, 2.97, 17.79], [-6.31, 5.94, 17.79], [0.0, 0.0, 19.89], [0.0, 2.97, 19.89], [2.1, 2.97, 22.0], [-6.31, 5.94, 22.0], [0.05, 0.17, 24.04], [-0.0, 2.95, 24.05], [2.13, 3.01, 26.36], [-6.39, 5.95, 26.1], [-8.15, 6.1, 28.19], [0.02, 2.91, 28.3], [0.0, 6.12, 7.52], [0.0, 8.83, 7.22], [-2.1, 3.04, 9.11], [2.1, 5.88, 9.35], [0.0, 6.14, 11.64], [-0.0, 8.86, 11.55], [-2.1, 2.97, 13.59], [2.1, 5.94, 13.59], [0.0, 5.94, 15.69], [0.0, 8.92, 15.69], [-2.1, 2.97, 17.79], [2.1, 5.94, 17.79], [0.0, 5.94, 19.89], [0.0, 8.92, 19.89], [-2.1, 2.97, 22.0], [2.1, 5.94, 22.0], [-0.08, 6.13, 24.04], [-0.01, 8.9, 24.04], [-1.91, 3.17, 26.33], [2.19, 5.94, 26.41], [0.04, 6.39, 28.07], [-4.21, 3.17, 28.25], [1.7, 6.5, 53.1], [-0.99, 5.67, 53.28], [-3.11, 2.73, 52.9], [-0.74, 3.05, 52.89], [-3.02, 2.84, 50.83], [1.37, 6.08, 50.68], [-0.65, 3.19, 50.72], [-1.2, 5.39, 50.58], [-0.62, 3.21, 48.45], [-3.23, 2.51, 48.29], [-1.15, 5.5, 48.29], [1.16, 5.75, 48.14], [-1.07, 5.55, 46.03], [-0.88, 2.87, 45.88], [1.2, 5.85, 45.87], [-3.49, 2.15, 45.72], [1.28, 5.9, 43.61], [-1.33, 5.21, 43.46], [-3.45, 2.25, 43.46], [-1.14, 2.5, 43.31], [-3.37, 2.3, 41.2], [1.03, 5.56, 41.04], [-1.1, 2.6, 41.04], [-1.59, 4.84, 40.89], [-1.02, 2.66, 38.78], [0.58, 7.9, 38.63], [-1.54, 4.94, 38.62], [0.77, 5.2, 38.47], [-1.46, 4.99, 36.36], [-1.27, 2.31, 36.21], [0.81, 5.3, 36.21], [0.32, 7.54, 36.06], [0.9, 5.38, 33.94], [-1.68, 4.75, 33.79], [0.33, 7.58, 33.81], [-1.52, 1.96, 33.69], [0.48, 7.73, 31.62], [-2.03, 7.25, 30.84], [-4.1, 3.91, 31.55], [-1.99, 4.2, 31.42], [-3.91, 10.47, 53.1], [1.81, 3.69, 53.28], [-0.3, 0.75, 52.9], [-6.34, 7.01, 52.89], [-0.21, 0.86, 50.83], [-4.23, 10.04, 50.68], [-6.25, 7.15, 50.72], [1.6, 3.41, 50.58], [-6.23, 7.17, 48.45], [-0.43, 0.53, 48.29], [1.65, 3.51, 48.29], [-4.44, 9.72, 48.14], [1.73, 3.57, 46.03], [-6.48, 6.83, 45.88], [-4.4, 9.82, 45.87], [-0.69, 0.16, 45.72], [-4.32, 9.87, 43.61], [1.47, 3.22, 43.46], [-0.65, 0.27, 43.46], [-6.74, 6.47, 43.31], [-0.57, 0.32, 41.2], [-4.58, 9.53, 41.04], [-6.7, 6.57, 41.04], [1.22, 2.86, 40.89], [-6.62, 6.62, 38.78], [3.38, 5.92, 38.63], [1.26, 2.96, 38.62], [-4.84, 9.16, 38.47], [1.34, 3.01, 36.36], [-6.87, 6.28, 36.21], [-4.79, 9.26, 36.21], [3.12, 5.56, 36.06], [-4.73, 9.34, 33.93], [1.11, 2.73, 33.83], [3.11, 5.6, 33.84], [-7.13, 5.94, 33.67], [3.24, 5.74, 31.63], [0.65, 5.07, 31.05], [-1.42, 2.09, 31.62], [0.81, 2.2, 31.47], [-1.11, 8.49, 53.1], [-3.8, 7.65, 53.28], [-5.91, 4.71, 52.9], [-3.54, 5.03, 52.89], [-5.82, 4.82, 50.83], [-1.43, 8.06, 50.68], [-3.45, 5.17, 50.72], [-4.0, 7.38, 50.58], [-3.43, 5.19, 48.45], [-6.04, 4.49, 48.29], [-3.96, 7.48, 48.29], [-1.64, 7.73, 48.14], [-3.87, 7.53, 46.03], [-3.68, 4.85, 45.88], [-1.6, 7.83, 45.87], [-6.29, 4.13, 45.72], [-1.52, 7.89, 43.61], [-4.13, 7.19, 43.46], [-6.25, 4.23, 43.46], [-3.94, 4.49, 43.31], [-6.17, 4.28, 41.2], [-1.78, 7.54, 41.04], [-3.9, 4.59, 41.04], [-4.39, 6.82, 40.89], [-3.82, 4.64, 38.78], [-2.22, 9.88, 38.63], [-4.35, 6.93, 38.62], [-2.03, 7.18, 38.47], [-4.27, 6.98, 36.36], [-4.07, 4.3, 36.21], [-1.99, 7.28, 36.21], [-2.48, 9.52, 36.06], [-1.9, 7.37, 33.94], [-4.46, 6.7, 33.7], [-2.44, 9.56, 33.74], [-4.29, 3.95, 33.64], [-2.36, 9.74, 31.63], [-4.94, 9.14, 31.21], [-7.26, 6.04, 31.61], [-4.64, 6.32, 31.11]], "largest_force_eV_per_A": 0.075}, "notes_on_the_results": {"warnings": ["In r²SCAN's narrower gaps the two crystals' bands overlap, so charge that passes between them may make the offsets too small.", "The joined cell has rearranged, moving an atom of Ge in GeTe by 1.5 Å, and another search could end elsewhere."]}, "run_times": ["structure search with the learned potential PET-MAD and D3 (186 atoms): 354 s on 16 vCPUs (AMD EPYC).", "r²SCAN+rVV10 potentials and edges of a bulk crystal in our DFT code, 2 runs (2 to 4 atoms): 3 to 5 s each on 16 vCPUs (AMD EPYC).", "HSE06 band edges of a bulk crystal in our DFT code, 2 runs (2 to 4 atoms): 5 to 13 s each on 16 vCPUs (AMD EPYC).", "r²SCAN+rVV10 relaxation of a slab in our DFT code, 3 runs (66 to 186 atoms): 52 to 1,873 s each on 16 vCPUs (AMD EPYC).", "r²SCAN+rVV10 single point of a slab in our DFT code, 3 runs (66 to 186 atoms): 40 to 348 s each on 16 vCPUs (AMD EPYC)."]}